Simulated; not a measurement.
{"formula": "TiP2Se6", "space_group": "Fdd2", "property": "band gap", "method": {"name": "HSE06, without phonons or spin–orbit coupling, but for the values that name the coupling", "program": "dft", "known_error": "In our tests on 150 semiconductors to which it gave 1 to 4 eV, HSE06 missed the measured gap by 0.3 eV on average, and was up to about 1 eV too narrow in ionic ones."}, "notes": ["HSE06's band edges were sought on its k-mesh, at points where the ground state's bands lie at or near their edges, and where its own levels pointed to a narrower gap. So a place that symmetry doesn't fix is usually taken from those bands, and is only rough.", "Coordinates of k are in the reciprocal axes of the conventional cell."], "values": {"band_gap_eV": 1.93, "gap_type": "indirect, but nearly direct", "valence_top_at": "near k = (0.44, 0.27, 0)", "conduction_bottom_at": "near k = (0.57, 0, 0)", "least_direct_gap_eV": 1.95, "least_direct_gap_at": "near k = (0.5, 0.1, 0)", "band_gap_with_spin_orbit_eV": 1.91}, "structure": {"cell": {"a": 7.927, "b": 11.412, "c": 22.204}, "sites": [["Ti", "8a", 0, 0, 0], ["P", "16b", 0.1085, 0.061, 0.1625], ["Se", "16b", 0.0056, 0.2373, 0.1738], ["Se", "16b", 0.016, 0.2245, 0.9904], ["Se", "16b", 0.0124, 0.2713, 0.3274]], "relaxed_in": "r²SCAN+rVV10", "starting_structure": "a guess, made by putting other elements into another crystal's structure, and relaxing or resizing it with learned potentials"}, "ground_state": {"method": "r²SCAN+rVV10", "program": "dft", "energy_above_hull_meV_per_atom": 0, "band_gap_eV": 1.29, "magnetic_order": "none"}, "notes_on_the_results": {"notes": ["At their nearest, the two edges' k-points lie 0.18 Å⁻¹ apart.", "The gap with spin–orbit coupling is HSE06's, less the 0.02 eV that the coupling takes from the gap in r²SCAN on this structure."]}, "run_times": {"this_property": ["HSE06 single point with band energies (18 atoms, 32 k-points, bands at 4 k-points): 52 s on 32 vCPUs (AMD EPYC).", "r²SCAN single point, 2 runs (18 atoms): 22 s (25 k-points) and 36 s (96 k-points) on 4 vCPUs (AMD EPYC).", "r²SCAN single point with band energies, 3 runs (18 atoms, 25 k-points): from 21 s (bands at 28 k-points) to 24 s (bands at 55 k-points) on 16 vCPUs (AMD EPYC), summing to 68 s.", "r²SCAN+SOC single point with band energies (18 atoms, 25 k-points, with a search for the band edges over many further k-points): 1.8 min on 16 vCPUs (AMD EPYC).", "Together these used 78 vCPU-minutes.", "Of these, the runs added for a study of the band edges with spin–orbit coupling (methods run: r²SCAN, r²SCAN+SOC) used 50 vCPU-minutes.", "A calculation may also rest on runs that weren't added for it."]}}